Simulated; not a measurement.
{"formula": "Mg(HF)2(AsF6)2", "space_group": "P-1", "property": "Bader charges", "method": {"name": "r²SCAN+rVV10, with Bader's analysis of the density", "program": "our DFT code", "known_error": "In our tests on over 100 crystals, our DFT code's and VASP's mean charges of an element differed by 0.01 e in the median, and by about 0.3 e at most, in perchlorates, where our DFT code's match a calculation with all the electrons."}, "notes": ["Sites are numbered by element in the order of the structure's list, and are given only where an element's atoms differ by 0.05 e or more.", "A Bader charge is not an oxidation state: in a salt it's usually smaller, and in an alloy it also counts how the atoms share the space.", "Our own script averages the atoms' charges, and gives any maximum of the density on a bond between two like atoms of a non-metal or metalloid to those atoms.", "The remaining notes are on the crystal's structure and ground state.", "The gap of a halide in r²SCAN+rVV10 is typically 25 to 35% too narrow, by our tests."], "structure": {"cell": {"a": 4.603, "b": 6.684, "c": 7.45, "alpha": 88.23, "beta": 88.49, "gamma": 77.62}, "sites": [["Mg", "1a", 0, 0, 0], ["As", "2i", 0.4148, 0.269, 0.2756], ["H", "2i", 0.0169, 0.3537, 0.837], ["F", "2i", 0.1666, 0.3075, 0.449], ["F", "2i", 0.1103, 0.2104, 0.8356], ["F", "2i", 0.1555, 0.4275, 0.133], ["F", "2i", 0.2572, 0.0635, 0.199], ["F", "2i", 0.3467, 0.7837, 0.9228], ["F", "2i", 0.3238, 0.8988, 0.6082], ["F", "2i", 0.4343, 0.5249, 0.6876]], "relaxed_in": "r²SCAN+rVV10", "starting_structure": "a guess, made by putting other elements into another crystal's structure, and relaxing or resizing it with learned potentials"}, "values": {"mean_charges_e": {"Mg": 1.81, "As": 3.27, "H": 0.77, "F": -0.71}, "charges_of_unlike_sites_e": {"F1": -0.65, "F2": -0.78, "F3": -0.7, "F4": -0.74, "F5": -0.75, "F6": -0.66, "F7": -0.67}, "mean_basin_volumes_Å3": {"Mg": 4.6, "As": 5.1, "H": 0.9, "F": 14.4}}, "ground_state": {"method": "r²SCAN+rVV10", "program": "our DFT code", "energy_above_hull_meV_per_atom": 7, "magnetic_order": "none"}, "notes_on_the_results": {"notes": ["The basins leave out 2% of the cell, where the density is under 0.001 electrons per bohr³."]}, "run_times": {"this_property": ["Our DFT code, r²SCAN+rVV10 single point with Bader charges (19 atoms, 192 k-points): 18 s on 16 vCPUs (Intel Xeon)."]}}